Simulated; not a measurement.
{"formula": "Ra2GdSbO6", "space_group": "Fm-3m", "property": "effective masses", "method": {"name": "r²SCAN without spin–orbit coupling or phonons, as the bare bands' conductivity masses, averaged over each edge's carriers at 300 K", "program": "The DFT code and BoltzTraP2 26.3.1", "known_error": "We have no test on magnets, whose masses depend strongly on the functional."}, "notes": ["The distance to the next band is the least at one k-point, among the states within 0.1 eV of the edge.", "A density-of-states mass is that of one band with both spins which would hold as many carriers.", "The moments are held in their order, which a real crystal may have lost at 300 K. Another order, even of nearly the same energy, can halve or double a heavy mass.", "The remaining notes are on the crystal's structure and ground state.", "Nearly all the compounds of Ra from which the hull is built are copies of like elements' compounds, so a missing competing phase is likelier than usual.", "The gap in r²SCAN is typically 20 to 30% too narrow, by our tests.", "r²SCAN can choose the wrong magnetic order, or give one to a crystal that really has none."], "caution": "The crystal's structure or ground state is in some doubt; see the notes after the results.", "values": {"electron_mass_mₑ": 0.35, "electron_density_of_states_mass_mₑ": 0.21, "effective_density_of_conduction_states_at_300_K_per_cm3": 2.5e+18, "conduction_bottom_at": "Γ", "distance_to_the_next_conduction_band_of_its_spin_eV": 1.37, "distance_to_the_conduction_bottom_of_the_other_spin_eV": 0.19, "hole_mass_mₑ": 2.8, "hole_density_of_states_mass_mₑ": 13, "effective_density_of_valence_states_at_300_K_per_cm3": 1.1e+21, "valence_top_at": "Γ", "distance_to_the_next_valence_band_of_its_spin_eV": 0.0, "distance_to_the_valence_top_of_the_other_spin_eV": 0.0}, "structure": {"cell": {"a": 8.578}, "sites": [["Ra", "8c", 0.25, 0.25, 0.25], ["Gd", "4a", 0, 0, 0], ["Sb", "4b", 0.5, 0.5, 0.5], ["O", "24e", 0.2661, 0, 0]], "relaxed_in": "r²SCAN", "starting_structure": "a guess, made by putting other elements into another crystal's structure, with its cell estimated from like compounds, by learned potentials and a fit to DFT's volumes"}, "ground_state": {"method": "r²SCAN", "program": "dft", "energy_above_hull_meV_per_atom": 0, "magnetic_order": "ferromagnetic", "kind_of_order_is_decided_in_this_method": false}, "notes_on_the_results": {"notes": ["Three bands of one spin meet at the valence top, to within 5 meV.", "The remaining notes are on the crystal's structure and ground state.", "The magnetic order is undecided, since the lowest states are too close to rank with confidence.", "The gap depends on the order: in r²SCAN and on the same k-points, another state, with opposed spins and no net moment, has a gap that is 0.09 eV wider."]}, "run_times": {"this_property": ["r²SCAN single point with band energies, 2 runs (10 atoms, 6×6×6 k-mesh, spin-polarised): 32 s (bands at 1 k-point) and 41 s (bands at 20 k-points) on 4 vCPUs (Intel Xeon).", "r²SCAN single point with band energies, 5 runs (10 atoms, 6×6×6 k-mesh, spin-polarised): from 13 s (bands at 250 k-points) to 31 s (bands at 320 k-points) on 16 vCPUs, summing to 1.9 min.", "BoltzTraP2, band interpolation and Boltzmann transport (10 atoms, 14 bands, 468 irreducible k-points): 15 s on 4 vCPUs (AMD EPYC).", "Together these used 36 vCPU-minutes."]}}